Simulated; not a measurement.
{"series": "Diffusion of the O vacancy, at charge 0, along grain boundaries of ZrO2 (monoclinic)", "what_changes": "the boundary", "about": "These values are gathered from the members' own records, and the series may have further members that aren't given here. A pair of members is compared in the methods that have both. The methods disagree on it if two put it in opposite orders, each by more than any stated margin, and it's otherwise too close to tell if one is within that margin. Signs are counted likewise. A percentage is null where the mean size is within the margin. Agreement between methods doesn't show that they're right.", "quantities": [{"quantity": "migration barrier in the easiest direction, in eV", "methods_and_checks": ["r²SCAN forms and saddles in the DFT code, from a learned potential's search, with the other methods as single points on those structures, scaled to their own lattices. They're at 0 K, with one defect in a small periodic cell. Each migration barrier counts from the lowest state in its own cell, so a boundary that binds the mover can have a higher one than the crystal and still carry more. A migration barrier leaves out the cost of forming the defect. A charged cell has no correction for its images. No antisites were sought. DD-PBE0 is a dielectric-dependent hybrid, whose share of exact exchange, 0.206, is one over r²SCAN's electronic permittivity of the host. This sort missed its lab check, of migration barriers in oxides. The mean error of r²SCAN was 2.69 eV for 6 measured activation energies, none in HfO₂ (75% of their size, with all of ours too low). Differences between movers in one oxide were off by 2.33 eV, or 166% of their measured size. A measured one can include the cost of forming the defect, which a migration barrier doesn't."], "members": [{"member": "(100) twin boundary", "note": "For the O vacancy, at the boundary: the final single point at its highest point along [001] is magnetic, which lowers it by 0.12 eV in r²SCAN, 0.15 eV in HSE06 and 0.15 eV in DD-PBE0, and it wasn't relaxed in that state.", "r²SCAN": 1.4, "HSE06": 1.58, "DD-PBE0": 1.56, "PBEsol": 1.27}, {"member": "(101) twin boundary", "note": "For the O vacancy, at the boundary: the final single point at its highest point along [-101] is magnetic, which lowers it by 0.10 eV in r²SCAN, and it wasn't relaxed in that state.", "r²SCAN": 1.44, "HSE06": 1.64, "DD-PBE0": 1.61, "PBEsol": 1.22}], "agreement": {"margin": 0.05, "all methods": {"on_each_member's_sign": {"agree": 2, "disagree": 0}, "on_each_pair's_order": {"agree": 0, "disagree": 0, "too_close_to_tell": 1}}, "HSE06 against r²SCAN": {"on_each_member's_sign": {"agree": 2, "disagree": 0}, "on_each_pair's_order": {"agree": 0, "disagree": 0, "too_close_to_tell": 1}, "mean_difference": 0.19, "mean_absolute_difference_as_percent_of_the_mean_size": 13.4, "mean_absolute_difference_in_changes_between_members_as_percent_of_their_mean_size": null}, "DD-PBE0 against r²SCAN": {"on_each_member's_sign": {"agree": 2, "disagree": 0}, "on_each_pair's_order": {"agree": 0, "disagree": 0, "too_close_to_tell": 1}, "mean_difference": 0.165, "mean_absolute_difference_as_percent_of_the_mean_size": 11.6, "mean_absolute_difference_in_changes_between_members_as_percent_of_their_mean_size": null}, "PBEsol against r²SCAN": {"on_each_member's_sign": {"agree": 2, "disagree": 0}, "on_each_pair's_order": {"agree": 0, "disagree": 0, "too_close_to_tell": 1}, "mean_difference": -0.175, "mean_absolute_difference_as_percent_of_the_mean_size": 12.3, "mean_absolute_difference_in_changes_between_members_as_percent_of_their_mean_size": null}}}, {"quantity": "segregation energy of the lowest state, in eV (negative where it's bound)", "methods_and_checks": ["r²SCAN forms and saddles in the DFT code, from a learned potential's search, with the other methods as single points on those structures, scaled to their own lattices. They're at 0 K, with one defect in a small periodic cell. Each migration barrier counts from the lowest state in its own cell, so a boundary that binds the mover can have a higher one than the crystal and still carry more. A migration barrier leaves out the cost of forming the defect. A charged cell has no correction for its images. No antisites were sought. DD-PBE0 is a dielectric-dependent hybrid, whose share of exact exchange, 0.206, is one over r²SCAN's electronic permittivity of the host. This sort missed its lab check, of migration barriers in oxides. The mean error of r²SCAN was 2.69 eV for 6 measured activation energies, none in HfO₂ (75% of their size, with all of ours too low). Differences between movers in one oxide were off by 2.33 eV, or 166% of their measured size. A measured one can include the cost of forming the defect, which a migration barrier doesn't."], "members": [{"member": "(100) twin boundary", "note": "For the O vacancy, at the boundary: the final single point at its highest point along [001] is magnetic, which lowers it by 0.12 eV in r²SCAN, 0.15 eV in HSE06 and 0.15 eV in DD-PBE0, and it wasn't relaxed in that state. For the O vacancy, in the perfect crystal: the final single point at its highest point in any direction is magnetic, which lowers it by 0.13 eV in r²SCAN, 0.13 eV in HSE06 and 0.14 eV in DD-PBE0, and it wasn't relaxed in that state.", "r²SCAN": 0.04, "HSE06": 0.03, "DD-PBE0": 0.03, "PBEsol": 0.04}, {"member": "(101) twin boundary", "note": "For the O vacancy, at the boundary: the final single point at its highest point along [-101] is magnetic, which lowers it by 0.10 eV in r²SCAN, and it wasn't relaxed in that state. For the O vacancy, in the perfect crystal: the final single point at its highest point in any direction is magnetic, which lowers it by 0.13 eV in r²SCAN, 0.13 eV in HSE06 and 0.14 eV in DD-PBE0, and it wasn't relaxed in that state.", "r²SCAN": -0.88, "HSE06": -0.9, "DD-PBE0": -0.88, "PBEsol": -0.82}], "agreement": {"margin": 0.05, "all methods": {"on_each_member's_sign": {"agree": 1, "disagree": 0, "too_close_to_tell": 1}, "on_each_pair's_order": {"agree": 1, "disagree": 0}}, "HSE06 against r²SCAN": {"on_each_member's_sign": {"agree": 1, "disagree": 0, "too_close_to_tell": 1}, "on_each_pair's_order": {"agree": 1, "disagree": 0}, "mean_difference": -0.015, "mean_absolute_difference_as_percent_of_the_mean_size": 3.3, "mean_absolute_difference_in_changes_between_members_as_percent_of_their_mean_size": 1.1}, "DD-PBE0 against r²SCAN": {"on_each_member's_sign": {"agree": 1, "disagree": 0, "too_close_to_tell": 1}, "on_each_pair's_order": {"agree": 1, "disagree": 0}, "mean_difference": -0.005, "mean_absolute_difference_as_percent_of_the_mean_size": 1.1, "mean_absolute_difference_in_changes_between_members_as_percent_of_their_mean_size": 1.1}, "PBEsol against r²SCAN": {"on_each_member's_sign": {"agree": 1, "disagree": 0, "too_close_to_tell": 1}, "on_each_pair's_order": {"agree": 1, "disagree": 0}, "mean_difference": 0.03, "mean_absolute_difference_as_percent_of_the_mean_size": 6.5, "mean_absolute_difference_in_changes_between_members_as_percent_of_their_mean_size": 6.5}}}, {"quantity": "migration barrier in the easiest direction less the perfect crystal's, in eV", "methods_and_checks": ["r²SCAN forms and saddles in the DFT code, from a learned potential's search, with the other methods as single points on those structures, scaled to their own lattices. They're at 0 K, with one defect in a small periodic cell. Each migration barrier counts from the lowest state in its own cell, so a boundary that binds the mover can have a higher one than the crystal and still carry more. A migration barrier leaves out the cost of forming the defect. A charged cell has no correction for its images. No antisites were sought. DD-PBE0 is a dielectric-dependent hybrid, whose share of exact exchange, 0.206, is one over r²SCAN's electronic permittivity of the host. This sort missed its lab check, of migration barriers in oxides. The mean error of r²SCAN was 2.69 eV for 6 measured activation energies, none in HfO₂ (75% of their size, with all of ours too low). Differences between movers in one oxide were off by 2.33 eV, or 166% of their measured size. A measured one can include the cost of forming the defect, which a migration barrier doesn't."], "members": [{"member": "(100) twin boundary", "note": "For the O vacancy, at the boundary: the final single point at its highest point along [001] is magnetic, which lowers it by 0.12 eV in r²SCAN, 0.15 eV in HSE06 and 0.15 eV in DD-PBE0, and it wasn't relaxed in that state. For the O vacancy, in the perfect crystal: the final single point at its highest point in any direction is magnetic, which lowers it by 0.13 eV in r²SCAN, 0.13 eV in HSE06 and 0.14 eV in DD-PBE0, and it wasn't relaxed in that state.", "r²SCAN": -0.16, "HSE06": -0.15, "DD-PBE0": -0.15, "PBEsol": -0.15}, {"member": "(101) twin boundary", "note": "For the O vacancy, at the boundary: the final single point at its highest point along [-101] is magnetic, which lowers it by 0.10 eV in r²SCAN, and it wasn't relaxed in that state. For the O vacancy, in the perfect crystal: the final single point at its highest point in any direction is magnetic, which lowers it by 0.13 eV in r²SCAN, 0.13 eV in HSE06 and 0.14 eV in DD-PBE0, and it wasn't relaxed in that state.", "r²SCAN": -0.12, "HSE06": -0.09, "DD-PBE0": -0.1, "PBEsol": -0.2}], "agreement": {"margin": 0.05, "all methods": {"on_each_member's_sign": {"agree": 2, "disagree": 0}, "on_each_pair's_order": {"agree": 0, "disagree": 0, "too_close_to_tell": 1}}, "HSE06 against r²SCAN": {"on_each_member's_sign": {"agree": 2, "disagree": 0}, "on_each_pair's_order": {"agree": 0, "disagree": 0, "too_close_to_tell": 1}, "mean_difference": 0.02, "mean_absolute_difference_as_percent_of_the_mean_size": 14.3, "mean_absolute_difference_in_changes_between_members_as_percent_of_their_mean_size": null}, "DD-PBE0 against r²SCAN": {"on_each_member's_sign": {"agree": 2, "disagree": 0}, "on_each_pair's_order": {"agree": 0, "disagree": 0, "too_close_to_tell": 1}, "mean_difference": 0.015, "mean_absolute_difference_as_percent_of_the_mean_size": 10.7, "mean_absolute_difference_in_changes_between_members_as_percent_of_their_mean_size": null}, "PBEsol against r²SCAN": {"on_each_member's_sign": {"agree": 2, "disagree": 0}, "on_each_pair's_order": {"agree": 0, "disagree": 0, "too_close_to_tell": 1}, "mean_difference": -0.035, "mean_absolute_difference_as_percent_of_the_mean_size": 32.1, "mean_absolute_difference_in_changes_between_members_as_percent_of_their_mean_size": null}}}, {"quantity": "activation energy of that mover's dilute flux in the easiest direction less the perfect crystal's, in eV (with the segregation energy counted)", "methods_and_checks": ["r²SCAN forms and saddles in the DFT code, from a learned potential's search, with the other methods as single points on those structures, scaled to their own lattices. They're at 0 K, with one defect in a small periodic cell. Each migration barrier counts from the lowest state in its own cell, so a boundary that binds the mover can have a higher one than the crystal and still carry more. A migration barrier leaves out the cost of forming the defect. A charged cell has no correction for its images. No antisites were sought. DD-PBE0 is a dielectric-dependent hybrid, whose share of exact exchange, 0.206, is one over r²SCAN's electronic permittivity of the host. This sort missed its lab check, of migration barriers in oxides. The mean error of r²SCAN was 2.69 eV for 6 measured activation energies, none in HfO₂ (75% of their size, with all of ours too low). Differences between movers in one oxide were off by 2.33 eV, or 166% of their measured size. A measured one can include the cost of forming the defect, which a migration barrier doesn't."], "members": [{"member": "(100) twin boundary", "note": "For the O vacancy, at the boundary: the final single point at its highest point along [001] is magnetic, which lowers it by 0.12 eV in r²SCAN, 0.15 eV in HSE06 and 0.15 eV in DD-PBE0, and it wasn't relaxed in that state. For the O vacancy, in the perfect crystal: the final single point at its highest point in any direction is magnetic, which lowers it by 0.13 eV in r²SCAN, 0.13 eV in HSE06 and 0.14 eV in DD-PBE0, and it wasn't relaxed in that state.", "r²SCAN": -0.13, "HSE06": -0.12, "DD-PBE0": -0.12, "PBEsol": -0.11}, {"member": "(101) twin boundary", "note": "For the O vacancy, at the boundary: the final single point at its highest point along [-101] is magnetic, which lowers it by 0.10 eV in r²SCAN, and it wasn't relaxed in that state. For the O vacancy, in the perfect crystal: the final single point at its highest point in any direction is magnetic, which lowers it by 0.13 eV in r²SCAN, 0.13 eV in HSE06 and 0.14 eV in DD-PBE0, and it wasn't relaxed in that state.", "r²SCAN": -1.0, "HSE06": -0.99, "DD-PBE0": -0.98, "PBEsol": -1.02}], "agreement": {"margin": 0.05, "all methods": {"on_each_member's_sign": {"agree": 2, "disagree": 0}, "on_each_pair's_order": {"agree": 1, "disagree": 0}}, "HSE06 against r²SCAN": {"on_each_member's_sign": {"agree": 2, "disagree": 0}, "on_each_pair's_order": {"agree": 1, "disagree": 0}, "mean_difference": 0.01, "mean_absolute_difference_as_percent_of_the_mean_size": 1.8, "mean_absolute_difference_in_changes_between_members_as_percent_of_their_mean_size": 0.0}, "DD-PBE0 against r²SCAN": {"on_each_member's_sign": {"agree": 2, "disagree": 0}, "on_each_pair's_order": {"agree": 1, "disagree": 0}, "mean_difference": 0.015, "mean_absolute_difference_as_percent_of_the_mean_size": 2.7, "mean_absolute_difference_in_changes_between_members_as_percent_of_their_mean_size": 1.1}, "PBEsol against r²SCAN": {"on_each_member's_sign": {"agree": 2, "disagree": 0}, "on_each_pair's_order": {"agree": 1, "disagree": 0}, "mean_difference": 0.0, "mean_absolute_difference_as_percent_of_the_mean_size": 3.5, "mean_absolute_difference_in_changes_between_members_as_percent_of_their_mean_size": 4.6}}}]}